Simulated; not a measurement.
{"formula": "Ac3CmZr4O14", "space_group": "R-3m", "property": "magnetic ground state among collinear orders", "method": {"name": "r²SCAN", "program": "dft", "known_error": "On compounds of Ce, Yb and the actinides in our tests, it told rightly whether a magnet has a net moment or is an antiferromagnet in 29 of 41, and gave moments to 30 of 43 that have no magnetic order."}, "notes": ["The moments are spins alone, and a site's is that within a sphere whose radius is about 0.4 of its atom's shortest bond.", "The values with spin–orbit coupling rest on a further run, with no atom moved and the spins started along c. All the others leave it out.", "Nearly all the compounds of Cm from which the hull is built are copies of like elements' compounds, so a missing competing phase is likelier than usual.", "The gap in r²SCAN is typically 20 to 30% too narrow, by our tests.", "With spin–orbit coupling a gap in r²SCAN is usually too narrow, so it needn't be nearer the real one than the gap without."], "caution": "Some of these results are doubtful; see the notes after them.", "structure": {"cell": {"a": 7.728, "c": 18.924}, "sites": [["Ac", "9d", 0.5, 0, 0.5], ["Cm", "3a", 0, 0, 0], ["Zr", "3b", 0, 0, 0.5], ["Zr", "9e", 0.5, 0, 0], ["O", "6c", 0, 0, 0.1191], ["O", "18h", 0.1358, 0.8642, 0.4429], ["O", "18h", 0.1371, 0.8629, 0.6921]], "relaxed_in": "r²SCAN", "starting_structure": "a guess, made by putting other elements into another crystal's structure, with its cell estimated from like compounds, by learned potentials and a fit to DFT's volumes"}, "values": {"magnetic_order": "ferromagnetic", "kind_of_order_is_decided_in_this_method": false, "net_moment_μB_per_formula_unit": 7.0, "magnetisation_T": 0.25, "site_moments_μB": {"Cm": 6.31}, "with_spin_orbit": {"sizes_of_spin_moments_μB": {"Cm": 6.13}, "net_spin_moment_μB_per_formula_unit": 6.83}, "without_it_on_the_same_k_points": {"sizes_of_spin_moments_μB": {"Cm": 6.31}, "net_spin_moment_μB_per_formula_unit": 7.0}, "list_of_orders": [{"order": "spins opposed in 2/3 of the Cm–Cm pairs at 7.73 Å", "energy_meV_per_magnetic_atom": -0.2}, {"order": "spins opposed in 1/3 of the Cm–Cm pairs at 7.73 Å", "energy_meV_per_magnetic_atom": -0.1}, {"order": "spins opposed in all of the Cm–Cm pairs at 7.73 Å", "energy_meV_per_magnetic_atom": -0.1}, {"order": "parallel spins", "energy_meV_per_magnetic_atom": 0}]}, "ground_state": {"method": "r²SCAN", "program": "dft", "energy_above_hull_meV_per_atom": 2}, "notes_on_the_results": {"notes": ["By their coarse meshes of k-points, the list's energies can be several meV off.", "The magnetic order is undecided, since the lowest states are too close to rank with confidence. One of them has opposed spins and no net moment, and the values are for another. The spins lie 7.7 Å or more apart and hardly couple, so they would be paramagnetic at all but the lowest temperatures.", "No state is clearly lower than this one, of those found from four collinear starts. The list's distances and energies, per Cm, are from rougher runs with fewer k-points, on the structure relaxed from parallel spins. With the full k-points, and relaxed only where that promised a gain, the best other state lies 0.1 meV per Cm lower. That is so slight that parallel spins are shown by convention. The gap depends on the order: in r²SCAN and on the same k-points, another state, with opposed spins and no net moment, has a gap that is 0.06 eV wider."]}}